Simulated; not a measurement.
{"formula": "Ti2Ir6B", "space_group": "P4/mmm", "property": "orbital make-up of the electronic states", "method": {"name": "r²SCAN, with Löwdin's projections of the states", "program": "our DFT code", "known_error": "In our tests on 61 crystals, our DFT code and VASP agreed within 0.05 eV on a centre and 1 point on a share nine times in ten, but another choice of orbitals often changes a share by 10 to 60% of itself, and typically moves a centre by 0.1 eV, or by 0.3 for an early metal's d and 0.7 for a metal's p."}, "notes": ["Our DFT code projects the states on free atoms' orbitals, made orthogonal by Löwdin's method, and our own script averages over energy, so counts and shares are approximate.", "A shell's centre is the mean energy of the middle 80% of its filled states, over all its element's atoms, and its marks are the means around their 10% and 90% points. Its count includes its share of the bonds, so a formally empty shell has one too.", "Energies are from the Fermi level, and states are counted down to −12 eV, or −17 for Ti 3d and B 2p. A shell may have gaps between its marks, so its centre is a mean and needn't be a level. Weight in a distant band can pull a mark far out, and the centre too.", "Densities of states are of both spins, and are converged to about 5%, except beside narrow peaks and in dips. Those at the Fermi level are averaged over about 0.1 eV, so beside a steep edge they take in its tail.", "The rest of the states lies in shells that aren't named, such as most elements' outer s, or in no orbital, as between the atoms. Most metals' empty p shells aren't projected on, so their neighbours' counts and shares take in part of that weight.", "These states are calculated without spin–orbit coupling, which would split Ir 5d."], "values": {"filled_shells": {"Ti 3d": {"electrons_per_atom": 2.8, "centre_eV": -3.01, "lower_mark_eV": -5.9, "upper_mark_eV": -1.1}, "Ir 5d": {"electrons_per_atom": 7.9, "centre_eV": -3.77, "lower_mark_eV": -6.4, "upper_mark_eV": -1.3}, "B 2p": {"electrons_per_atom": 2.6, "centre_eV": -6.55, "lower_mark_eV": -8.8, "upper_mark_eV": -2.5}}, "states_at_the_fermi_level_per_eV_per_atom": 0.33, "mean_states_per_eV_per_atom_in_ranges_from_the_fermi_level": {"−1.5 to 0 eV": 0.56, "−0.3 to 0 eV": 0.28, "0 to 0.3 eV": 0.41, "0 to 1.5 eV": 0.97}, "shares_at_the_fermi_level_percent": {"Ir 5d": 83, "Ti 3d": 12, "B 2p": 1, "the rest": 4}, "states_at_the_fermi_level_per_eV_per_atom_of_its_element": {"Ti 3d": 0.18, "Ir 5d": 0.42, "B 2p": 0.028}}, "structure": {"cell": {"a": 3.996, "c": 7.785}, "sites": [["Ti", "2g", 0, 0, 0.2659], ["Ir", "2e", 0, 0.5, 0.5], ["Ir", "2f", 0, 0.5, 0], ["Ir", "2h", 0.5, 0.5, 0.2624], ["B", "1c", 0.5, 0.5, 0]], "relaxed_in": "r²SCAN", "starting_structure": "a guess, made by putting other elements into another crystal's structure, and relaxing or resizing it with learned potentials"}, "ground_state": {"method": "r²SCAN", "program": "our DFT code", "energy_above_hull_meV_per_atom": 103, "magnetic_order": "none"}, "notes_on_the_results": {"notes": ["Within 1.5 eV of the Fermi level the density of states, per eV and atom and averaged over about 0.1 eV, is highest (1.85) at +1.05 eV. Within 1.5 eV of the Fermi level it is lowest (0.26) at −0.30 eV.", "The remaining notes are on the crystal's structure and ground state.", "Another structure of this formula, one built by analogy with a form of Ti₂Rh₆B, in space group Fm-3m, lies 98 meV per atom below the crystal."]}, "run_times": {"this_property": ["Our DFT code, r²SCAN single point with density of states (9 atoms, 405 k-points, 2,601-point k-mesh for the density of states): 18 s on 16 vCPUs (Intel Xeon)."]}}